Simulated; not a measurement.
{"material": "P-3m1 HfS₂(0001) on C2/m Ga₄GeO₈(001)", "family": "junctions of semiconductors and insulators", "design": {"substrate": "Ga4GeO8", "film": "HfS2", "fit": 1}, "method": "One abrupt interface between two stoichiometric slabs in vacuum, at 0 K, with the film strained to the substrate. Indices are on the axes of each space group's standard setting. Each crystal was relaxed beforehand in r²SCAN+rVV10 in VASP. The learned potential PET-MAD ranked its faces and endings, and with D3 chose the arrangement, and but for magnetic metals and some other magnets set the film's thinning and inner displacements and each slab's far face, which DFT holds as they are. r²SCAN+rVV10 in our DFT code (PAW, 480 eV, dipole correction) relaxed up to 6 Å on each side of the interface, and the same atoms of each slab alone, for up to three pairs of endings. The values are those of the pair with the highest work of separation less the cost of its two cuts, which is the potential's less what the bare slabs gain in DFT. Band edges are those of the unstrained bulk crystals in HSE06, plus any spin–orbit shift from r²SCAN in VASP, lined up by the atoms' potentials in each slab's middle, and followed to the interface along any field there.", "check_against_measurements": {"summary": "The valence offsets were compared with published measurements on 103 pairs, whatever face was measured, and the conduction offsets on 40, many of them derived from measured gaps. They were 0.91 and 0.93 eV off (root mean square). Half of the valence offsets were within 0.38 eV, but 19 missed by over 1 eV, and the worst by 3.9 eV. Sorted afterwards, those with a face that is said to be made neutral by a partly filled plane, or with a warning of a field, did no better than predicting no change, and those with a gap of over 6 eV were about 1.2 eV off. The work and the dipole are unchecked. About a fifth of the library was added after this comparison: most of its magnets, ordered alloys and semimetals, every crystal of over 24 atoms, and those with Pr, Nd or a noble gas.", "properties": {"valence offset": {"bar": "missed, with a mean error in a change of 0.92 eV, against a bar of 0.35 and 1.76 for predicting no change", "least_change_taken_as_resolved": "0.95 eV"}, "conduction offset": {"bar": "missed, with a mean error in a change of 0.70 eV, against a bar of 0.35 and 1.42 for predicting no change", "least_change_taken_as_resolved": "0.95 eV"}}}, "known_limit": "Our DFT code often warns that a k-mesh, which is shifted off Γ, lacks the crystal's symmetry. For 107 bulk crystals with that warning, the HSE06 gaps were within 0.1 eV of VASP's. Its effect on the slabs is untested.", "warnings": ["Nothing tests how far the two crystals would react in time, or whether this interface could be grown. Other faces, endings or oxygen contents can give very different values."], "substrate": {"formula": "Ga4GeO8", "space_group": "C2/m", "lattice_lengths_A": [12.183, 3.007, 9.402], "face": "(001)", "cells_in_the_ending": 1, "outer_planes_before_relaxing": "O, Ga at 0.8 Å, GaO at 1.3 Å, O at 1.9 Å", "on_the_relaxed_bare_face": "each element's outermost atom lies at a depth of 0.0 Å for O, 0.9 Å for Ga and 3.5 Å for Ge", "hse06_gap_eV": 4.25, "r2scan_rvv10_gap_without_spin_orbit_coupling_eV": 3.02, "spin_orbit_coupling_included": true, "bare_ionisation_energy_eV": 9.16, "bare_electron_affinity_eV": 4.91}, "film": {"formula": "HfS2", "space_group": "P-3m1", "lattice_lengths_A": [3.63, 3.63, 5.885], "face": "(0001)", "cells_in_the_ending": 1, "outer_planes_before_relaxing": "S, Hf at 1.4 Å, S at 2.9 Å", "on_the_relaxed_bare_face": "each element's outermost atom lies at a depth of 0.0 Å for S and 1.5 Å for Hf", "note": "The lattice lengths are the unstrained crystal's, and the bare levels the strained film's.", "hse06_gap_eV": 1.85, "r2scan_rvv10_gap_without_spin_orbit_coupling_eV": 1.33, "spin_orbit_coupling_included": true, "bare_ionisation_energy_eV": 6.64, "bare_electron_affinity_eV": 4.79}, "fit": "7 cells of HfS₂(0001) on 4 of Ga₄GeO₈(001), with [1-100] along [010], in 73.3 Å² and 240 atoms; the film is strained by −4.1% and −4.3% in the plane and +4.0% along its normal", "values": {"valence_offset_eV": 2.51, "conduction_offset_eV": 0.11, "work_of_separation_J_per_m2": 0.31, "shortest_distance_across_A": 2.85, "interface_dipole_eV": -0.01, "alignment": "between types I and II, as the two conduction edges are nearly level"}, "standard_errors": {}, "definitions": {"valence_offset_eV": "The film's valence edge less the substrate's.", "conduction_offset_eV": "The film's conduction edge less the substrate's.", "work_of_separation_J_per_m2": "The energy to part the interface into two relaxed slabs, with the film still strained.", "shortest_distance_across_A": "The shortest distance between an atom of the substrate and one of the film.", "interface_dipole_eV": "How far joining raises the film's levels against the substrate's, from where a common vacuum level puts them."}, "search": ["the learned potential PET-MAD, with D3's dispersion, relaxed 32 placings, and has a work of separation of 0.33 J/m² for this one", "Ga₄GeO₈ ends, before relaxing and in one cell of its face, in O, Ga at 0.8 Å, GaO at 1.3 Å, O at 1.9 Å", "HfS₂ ends, before relaxing and in one cell of its face, in S, Hf at 1.4 Å, S at 2.9 Å"], "other_endings": [], "bonding": "shortest distance across 2.85 Å (S–O, the film's atom first); contacts within 1.17 times their covalent radii and 0.7 Å of both atoms' shortest: none", "structure": {"cell_A": [[6.014, 0.0, 0.0], [3.007, 12.183, 0.0], [0.0, 0.0, 60.48]], "symbols": "O Ga O Ga O O Ge O O Ga O Ga O O Ga O Ga O O Ge O O Ga O Ga O O Ga O Ga O O Ge O O Ga O Ga O O Ga O Ga O O Ge O O Ga O Ga O O Ga O Ga O O Ge O O Ga O Ga O O Ga O Ga O O Ge O O Ga O Ga O O Ga O Ga O O Ge O O Ga O Ga O O Ga O Ga O O Ge O O Ga O Ga O O Ga O Ga O O Ge O O Ga O Ga O O Ga O Ga O O Ge O O Ga O Ga O O Ga O Ga O O Ge O O Ga O Ga O O Ga O Ga O O Ge O O Ga O Ga O S Hf S S Hf S S Hf S S Hf S S Hf S S Hf S S Hf S S Hf S S Hf S S Hf S S Hf S S Hf S S Hf S S Hf S S Hf S S Hf S S Hf S S Hf S S Hf S S Hf S S Hf S S Hf S S Hf S S Hf S S Hf S S Hf S S Hf S S Hf S", "substrate_atoms": 156, "positions_from_the_learned_potential_A": [[1.51, 1.3, 7.11], [1.5, 2.78, 8.13], [1.5, 4.7, 7.81], [3.01, 5.84, 8.02], [3.01, 2.65, 9.19], [1.5, 0.39, 9.86], [3.01, 1.4, 10.61], [1.5, 2.44, 11.22], [3.01, 0.59, 12.27], [1.5, 3.35, 12.78], [3.01, 4.36, 12.96], [1.5, 0.17, 13.39], [1.5, 2.09, 14.17], [1.5, 6.04, 14.75], [3.01, 1.87, 15.52], [3.01, 3.77, 15.96], [1.5, 4.78, 16.13], [1.5, 1.45, 16.64], [1.5, 5.65, 17.76], [1.5, 0.68, 18.3], [3.01, 1.8, 18.84], [3.01, 6.0, 19.96], [3.01, 2.67, 20.47], [1.5, 3.68, 20.65], [1.5, 5.58, 21.08], [3.01, 1.41, 21.85], [3.01, 5.36, 22.44], [1.5, 1.19, 23.21], [1.5, 3.09, 23.64], [3.01, 4.1, 23.82], [3.01, 0.86, 24.39], [3.0, 5.03, 25.37], [3.01, 12.16, 26.0], [1.5, 0.96, 26.78], [1.49, 4.8, 27.42], [1.5, 1.61, 28.6], [3.0, 2.74, 28.81], [3.0, 4.65, 28.48], [1.58, 0.06, 29.51], [3.01, 7.39, 7.11], [3.01, 8.87, 8.13], [3.01, 10.8, 7.81], [4.51, 11.93, 8.02], [4.51, 8.74, 9.19], [3.01, 6.48, 9.86], [4.51, 7.49, 10.61], [3.01, 8.53, 11.22], [4.51, 6.68, 12.27], [3.01, 9.44, 12.78], [4.51, 10.46, 12.96], [3.01, 6.26, 13.39], [3.01, 8.18, 14.17], [3.01, 12.14, 14.75], [4.51, 7.96, 15.52], [4.51, 9.86, 15.96], [3.01, 10.87, 16.13], [3.01, 7.54, 16.64], [3.01, 11.74, 17.76], [3.01, 6.77, 18.3], [4.51, 7.89, 18.84], [4.51, 12.09, 19.96], [4.51, 8.76, 20.47], [3.01, 9.78, 20.65], [3.01, 11.67, 21.08], [4.51, 7.5, 21.85], [4.51, 11.46, 22.44], [3.01, 7.28, 23.21], [3.01, 9.18, 23.64], [4.51, 10.19, 23.82], [4.51, 6.95, 24.39], [4.51, 11.12, 25.37], [1.5, 6.07, 26.0], [3.01, 7.06, 26.78], [3.02, 10.89, 27.41], [3.01, 7.69, 28.61], [4.51, 8.84, 28.82], [4.51, 10.76, 28.49], [2.94, 6.13, 29.52], [4.51, 1.3, 7.11], [4.51, 2.78, 8.13], [4.51, 4.7, 7.81], [6.02, 5.84, 8.02], [6.01, 2.65, 9.19], [4.51, 0.39, 9.86], [6.01, 1.4, 10.61], [4.51, 2.44, 11.22], [6.01, 0.59, 12.27], [4.51, 3.35, 12.78], [6.01, 4.36, 12.96], [4.51, 0.17, 13.39], [4.51, 2.09, 14.17], [4.51, 6.04, 14.75], [6.01, 1.87, 15.52], [6.01, 3.77, 15.96], [4.51, 4.78, 16.13], [4.51, 1.45, 16.64], [4.51, 5.65, 17.76], [4.51, 0.68, 18.3], [6.01, 1.8, 18.84], [6.01, 6.0, 19.96], [6.01, 2.67, 20.47], [4.51, 3.68, 20.65], [4.51, 5.58, 21.08], [6.01, 1.41, 21.85], [6.01, 5.36, 22.44], [4.51, 1.19, 23.21], [4.51, 3.09, 23.64], [6.01, 4.1, 23.82], [6.02, 0.86, 24.39], [6.01, 5.03, 25.37], [6.02, 12.16, 26.0], [4.51, 0.96, 26.77], [4.5, 4.79, 27.41], [4.51, 1.61, 28.6], [6.01, 2.75, 28.8], [6.0, 4.66, 28.47], [4.6, 0.05, 29.5], [6.02, 7.39, 7.11], [6.01, 8.87, 8.13], [6.01, 10.8, 7.81], [7.52, 11.93, 8.02], [7.52, 8.74, 9.19], [6.01, 6.48, 9.86], [7.52, 7.49, 10.61], [6.01, 8.53, 11.22], [7.52, 6.68, 12.27], [6.01, 9.44, 12.78], [7.52, 10.46, 12.96], [6.01, 6.26, 13.39], [6.01, 8.18, 14.17], [6.01, 12.14, 14.75], [7.52, 7.96, 15.52], [7.52, 9.86, 15.96], [6.01, 10.87, 16.13], [6.01, 7.54, 16.64], [6.01, 11.74, 17.76], [6.01, 6.77, 18.3], [7.52, 7.89, 18.84], [7.52, 12.09, 19.96], [7.52, 8.76, 20.47], [6.01, 9.78, 20.65], [6.01, 11.67, 21.08], [7.52, 7.5, 21.85], [7.52, 11.46, 22.44], [6.01, 7.28, 23.21], [6.01, 9.18, 23.64], [7.52, 10.19, 23.82], [7.52, 6.95, 24.39], [7.52, 11.12, 25.38], [4.51, 6.07, 26.0], [6.01, 7.06, 26.77], [6.02, 10.89, 27.42], [6.01, 7.72, 28.59], [7.53, 8.83, 28.8], [7.53, 10.74, 28.47], [5.94, 6.16, 29.48], [5.64, 0.49, 53.37], [7.65, 10.93, 51.86], [3.64, 10.94, 50.36], [5.64, 0.5, 47.33], [7.65, 10.94, 45.82], [3.64, 10.94, 44.32], [5.64, 0.5, 41.21], [7.65, 10.94, 39.7], [3.64, 10.94, 38.19], [5.67, 0.5, 35.16], [7.67, 10.94, 33.65], [3.66, 10.93, 32.16], [2.63, 2.23, 53.37], [1.64, 0.49, 51.86], [3.64, 0.5, 50.36], [2.63, 2.24, 47.33], [1.64, 0.49, 45.82], [3.64, 0.49, 44.32], [2.63, 2.24, 41.21], [1.64, 0.49, 39.7], [3.64, 0.49, 38.19], [2.67, 2.24, 35.16], [1.67, 0.49, 33.66], [3.66, 0.5, 32.18], [2.63, 5.71, 53.37], [1.64, 3.97, 51.86], [3.64, 3.98, 50.36], [2.63, 5.72, 47.33], [1.64, 3.98, 45.82], [3.64, 3.97, 44.32], [2.63, 5.72, 41.21], [1.64, 3.98, 39.7], [3.64, 3.97, 38.19], [2.68, 5.72, 35.16], [1.67, 3.98, 33.66], [3.68, 3.98, 32.13], [5.64, 3.97, 53.37], [4.64, 2.23, 51.86], [0.63, 2.24, 50.36], [5.64, 3.98, 47.33], [4.64, 2.23, 45.82], [0.63, 2.23, 44.32], [5.64, 3.98, 41.21], [4.64, 2.23, 39.7], [0.63, 2.23, 38.19], [5.67, 3.97, 35.16], [4.67, 2.23, 33.65], [0.67, 2.24, 32.15], [2.63, 9.2, 53.37], [7.65, 7.45, 51.86], [3.64, 7.46, 50.36], [2.63, 9.2, 47.33], [7.65, 7.46, 45.82], [3.64, 7.46, 44.32], [2.63, 9.2, 41.21], [7.65, 7.46, 39.7], [3.64, 7.46, 38.19], [2.66, 9.2, 35.17], [7.69, 7.45, 33.66], [3.67, 7.46, 32.16], [5.64, 7.46, 53.37], [4.64, 5.71, 51.86], [6.65, 5.72, 50.36], [5.64, 7.46, 47.33], [4.64, 5.72, 45.82], [6.65, 5.72, 44.32], [5.64, 7.46, 41.21], [4.64, 5.72, 39.7], [6.65, 5.72, 38.19], [5.68, 7.46, 35.16], [4.69, 5.72, 33.65], [6.7, 5.71, 32.18], [5.64, 10.94, 53.37], [4.64, 9.19, 51.86], [6.65, 9.2, 50.36], [5.64, 10.94, 47.33], [4.64, 9.2, 45.82], [6.65, 9.2, 44.32], [5.64, 10.94, 41.21], [4.64, 9.2, 39.7], [6.65, 9.2, 38.19], [5.67, 10.94, 35.17], [4.66, 9.2, 33.67], [6.67, 9.2, 32.14]], "relaxed_positions_A": [[1.51, 1.3, 7.11], [1.5, 2.78, 8.13], [1.5, 4.7, 7.81], [3.01, 5.84, 8.02], [3.01, 2.65, 9.19], [1.5, 0.39, 9.86], [3.01, 1.4, 10.61], [1.5, 2.44, 11.22], [3.01, 0.59, 12.27], [1.5, 3.35, 12.78], [3.01, 4.36, 12.96], [1.5, 0.17, 13.39], [1.5, 2.09, 14.17], [1.5, 6.04, 14.75], [3.01, 1.87, 15.52], [3.01, 3.77, 15.96], [1.5, 4.78, 16.13], [1.5, 1.45, 16.64], [1.5, 5.65, 17.76], [1.5, 0.68, 18.3], [3.01, 1.8, 18.84], [3.01, 6.0, 19.96], [3.01, 2.67, 20.47], [1.5, 3.68, 20.65], [1.5, 5.58, 21.08], [3.01, 1.41, 21.85], [3.01, 5.36, 22.44], [1.5, 1.19, 23.21], [1.5, 3.09, 23.64], [3.01, 4.1, 23.82], [3.01, 0.86, 24.38], [3.0, 5.04, 25.36], [3.01, 12.17, 26.0], [1.5, 0.97, 26.76], [1.5, 4.8, 27.4], [1.5, 1.61, 28.6], [3.0, 2.74, 28.79], [3.0, 4.64, 28.48], [1.57, 0.06, 29.5], [3.01, 7.39, 7.11], [3.01, 8.87, 8.13], [3.01, 10.8, 7.81], [4.51, 11.93, 8.02], [4.51, 8.74, 9.19], [3.01, 6.48, 9.86], [4.51, 7.49, 10.61], [3.01, 8.53, 11.22], [4.51, 6.68, 12.27], [3.01, 9.44, 12.78], [4.51, 10.46, 12.96], [3.01, 6.26, 13.39], [3.01, 8.18, 14.17], [3.01, 12.14, 14.75], [4.51, 7.96, 15.52], [4.51, 9.86, 15.96], [3.01, 10.87, 16.13], [3.01, 7.54, 16.64], [3.01, 11.74, 17.76], [3.01, 6.77, 18.3], [4.51, 7.89, 18.84], [4.51, 12.09, 19.96], [4.51, 8.76, 20.47], [3.01, 9.78, 20.65], [3.01, 11.67, 21.08], [4.51, 7.5, 21.85], [4.51, 11.46, 22.44], [3.01, 7.28, 23.21], [3.01, 9.18, 23.64], [4.51, 10.19, 23.82], [4.51, 6.95, 24.38], [4.52, 11.13, 25.36], [1.5, 6.08, 26.0], [3.01, 7.06, 26.77], [3.02, 10.89, 27.4], [3.01, 7.69, 28.61], [4.51, 8.84, 28.8], [4.52, 10.75, 28.48], [2.93, 6.13, 29.5], [4.51, 1.3, 7.11], [4.51, 2.78, 8.13], [4.51, 4.7, 7.81], [6.02, 5.84, 8.02], [6.01, 2.65, 9.19], [4.51, 0.39, 9.86], [6.01, 1.4, 10.61], [4.51, 2.44, 11.22], [6.01, 0.59, 12.27], [4.51, 3.35, 12.78], [6.01, 4.36, 12.96], [4.51, 0.17, 13.39], [4.51, 2.09, 14.17], [4.51, 6.04, 14.75], [6.01, 1.87, 15.52], [6.01, 3.77, 15.96], [4.51, 4.78, 16.13], [4.51, 1.45, 16.64], [4.51, 5.65, 17.76], [4.51, 0.68, 18.3], [6.01, 1.8, 18.84], [6.01, 6.0, 19.96], [6.01, 2.67, 20.47], [4.51, 3.68, 20.65], [4.51, 5.58, 21.08], [6.01, 1.41, 21.85], [6.01, 5.36, 22.44], [4.51, 1.19, 23.21], [4.51, 3.09, 23.64], [6.01, 4.1, 23.82], [6.01, 0.86, 24.38], [6.01, 5.04, 25.36], [6.02, 12.17, 26.0], [4.51, 0.97, 26.75], [4.49, 4.8, 27.4], [4.51, 1.61, 28.59], [6.01, 2.75, 28.78], [6.0, 4.65, 28.46], [4.59, 0.04, 29.48], [6.02, 7.39, 7.11], [6.01, 8.87, 8.13], [6.01, 10.8, 7.81], [7.52, 11.93, 8.02], [7.52, 8.74, 9.19], [6.01, 6.48, 9.86], [7.52, 7.49, 10.61], [6.01, 8.53, 11.22], [7.52, 6.68, 12.27], [6.01, 9.44, 12.78], [7.52, 10.46, 12.96], [6.01, 6.26, 13.39], [6.01, 8.18, 14.17], [6.01, 12.14, 14.75], [7.52, 7.96, 15.52], [7.52, 9.86, 15.96], [6.01, 10.87, 16.13], [6.01, 7.54, 16.64], [6.01, 11.74, 17.76], [6.01, 6.77, 18.3], [7.52, 7.89, 18.84], [7.52, 12.09, 19.96], [7.52, 8.76, 20.47], [6.01, 9.78, 20.65], [6.01, 11.67, 21.08], [7.52, 7.5, 21.85], [7.52, 11.46, 22.44], [6.01, 7.28, 23.21], [6.01, 9.18, 23.64], [7.52, 10.19, 23.82], [7.52, 6.96, 24.38], [7.52, 11.13, 25.37], [4.51, 6.08, 26.0], [6.01, 7.07, 26.75], [6.02, 10.89, 27.41], [6.01, 7.72, 28.58], [7.53, 8.83, 28.78], [7.53, 10.73, 28.46], [5.93, 6.16, 29.46], [5.67, 0.5, 53.31], [7.68, 10.93, 51.8], [3.67, 10.94, 50.3], [5.67, 0.5, 47.27], [7.68, 10.94, 45.76], [3.67, 10.94, 44.25], [5.67, 0.5, 41.15], [7.68, 10.94, 39.64], [3.67, 10.94, 38.13], [5.67, 0.5, 35.15], [7.67, 10.94, 33.65], [3.66, 10.93, 32.15], [2.66, 2.24, 53.31], [1.66, 0.49, 51.8], [3.67, 0.5, 50.3], [2.66, 2.24, 47.27], [1.66, 0.5, 45.76], [3.67, 0.5, 44.25], [2.66, 2.24, 41.15], [1.66, 0.5, 39.64], [3.67, 0.5, 38.13], [2.66, 2.24, 35.16], [1.66, 0.49, 33.65], [3.66, 0.5, 32.17], [2.66, 5.72, 53.31], [1.66, 3.97, 51.8], [3.67, 3.98, 50.3], [2.66, 5.72, 47.27], [1.66, 3.98, 45.76], [3.67, 3.98, 44.25], [2.66, 5.72, 41.15], [1.66, 3.98, 39.64], [3.67, 3.98, 38.13], [2.68, 5.71, 35.15], [1.67, 3.98, 33.65], [3.68, 3.98, 32.13], [5.67, 3.98, 53.31], [4.67, 2.23, 51.8], [0.66, 2.24, 50.3], [5.67, 3.98, 47.27], [4.67, 2.24, 45.76], [0.66, 2.24, 44.25], [5.67, 3.98, 41.15], [4.67, 2.24, 39.64], [0.66, 2.24, 38.13], [5.67, 3.97, 35.15], [4.67, 2.23, 33.65], [0.67, 2.23, 32.14], [2.66, 9.2, 53.31], [7.68, 7.45, 51.8], [3.67, 7.46, 50.3], [2.66, 9.2, 47.27], [7.68, 7.46, 45.76], [3.67, 7.46, 44.25], [2.66, 9.2, 41.15], [7.68, 7.46, 39.64], [3.67, 7.46, 38.13], [2.66, 9.2, 35.16], [7.68, 7.45, 33.65], [3.68, 7.46, 32.15], [5.67, 7.46, 53.31], [4.67, 5.71, 51.8], [6.67, 5.72, 50.3], [5.67, 7.46, 47.27], [4.67, 5.72, 45.76], [6.67, 5.72, 44.25], [5.67, 7.46, 41.15], [4.67, 5.72, 39.64], [6.67, 5.72, 38.13], [5.68, 7.46, 35.16], [4.69, 5.72, 33.64], [6.69, 5.72, 32.17], [5.67, 10.94, 53.31], [4.67, 9.19, 51.8], [6.67, 9.2, 50.3], [5.67, 10.94, 47.27], [4.67, 9.2, 45.76], [6.67, 9.2, 44.25], [5.67, 10.94, 41.15], [4.67, 9.2, 39.64], [6.67, 9.2, 38.13], [5.67, 10.94, 35.16], [4.66, 9.2, 33.67], [6.67, 9.2, 32.14]], "largest_force_eV_per_A": 0.029}, "notes_on_the_results": {"warnings": ["In the slab of HfS₂, the elements' potentials have shifted from the bulk's by amounts that differ by 0.43 eV, and their mean places its edges."]}, "run_times": ["structure search with the learned potential PET-MAD and D3 (240 atoms): 601 s on 16 vCPUs (Intel Xeon).", "r²SCAN+rVV10 potentials and edges of a bulk crystal in our DFT code, 2 runs (3 to 13 atoms): 5 to 10 s each on 16 vCPUs (AMD EPYC, Intel Xeon).", "HSE06 band edges of a bulk crystal in our DFT code, 2 runs (3 to 13 atoms): 8 to 13 s each on 16 vCPUs (AMD EPYC, Intel Xeon).", "r²SCAN+rVV10 relaxation of a slab in our DFT code, 3 runs (84 to 240 atoms): 46 to 975 s each on 16 vCPUs (AMD EPYC).", "r²SCAN+rVV10 single point of a slab in our DFT code, 3 runs (84 to 240 atoms): 102 to 512 s each on 16 vCPUs (Intel Xeon)."]}